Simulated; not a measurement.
{"series": "Cu at the Σ11 (113)[1-10] symmetric tilt boundary of fcc metals", "what_changes": "the host", "about": "These values are gathered from the members' own records, and the series may have further members that aren't given here. A pair of members is compared in the methods that have both. The methods disagree on it if two put it in opposite orders, each by more than any stated margin, and it's otherwise too close to tell if one is within that margin. Signs are counted likewise. A percentage is null where the mean size is within the margin. Agreement between methods doesn't show that they're right.", "quantities": [{"quantity": "segregation energy, in eV: the guest's lowest form at the boundary less its lowest in the bulk, so negative where it's bound", "methods_and_checks": ["r²SCAN relaxations, from a learned potential's search, with the other methods as single points on those structures, scaled to their own lattices. They're at 0 K, with one guest in a small periodic cell. In our tests on 14 cases in metals, twice the area moved the lowest segregation energy by 0.04 eV on average (6% of the mean size, and at most 0.20 eV), and the change in the work of separation by 0.05 eV on average (5% of the mean size, and at most 0.39 eV). Harder searches on other potentials found a form over 0.05 eV lower, in the bulk or at the boundary, in none of 40 random cases, and on the faces in 1 of 40. This sort missed its lab check, of segregation energies in metals. Differences between guests' enthalpies in one metal were off by 0.43 eV, or 139% of their measured size. The median of three of our higher-energy boundaries stood for a polycrystal. Ours is the lowest site's energy at 0 K, while a measurement is made hot, and averages over many sites."], "members": [{"member": "Al", "r²SCAN": -0.05, "PBEsol": -0.06, "RPBE": -0.05}, {"member": "Rh", "r²SCAN": -0.13, "PBEsol": -0.15, "RPBE": -0.12}, {"member": "Ir", "r²SCAN": -0.23, "PBEsol": -0.23, "RPBE": -0.21}], "agreement": {"margin": 0.05, "all methods": {"on_each_member's_sign": {"agree": 2, "disagree": 0, "too_close_to_tell": 1}, "on_each_pair's_order": {"agree": 3, "disagree": 0}}, "PBEsol against r²SCAN": {"on_each_member's_sign": {"agree": 2, "disagree": 0, "too_close_to_tell": 1}, "on_each_pair's_order": {"agree": 3, "disagree": 0}, "mean_difference": -0.01, "mean_absolute_difference_as_percent_of_the_mean_size": 7.3, "mean_absolute_difference_in_changes_between_members_as_percent_of_their_mean_size": 11.1}, "RPBE against r²SCAN": {"on_each_member's_sign": {"agree": 2, "disagree": 0, "too_close_to_tell": 1}, "on_each_pair's_order": {"agree": 3, "disagree": 0}, "mean_difference": 0.01, "mean_absolute_difference_as_percent_of_the_mean_size": 7.3, "mean_absolute_difference_in_changes_between_members_as_percent_of_their_mean_size": 11.1}}}, {"quantity": "change in the ideal work of separation, in eV for each guest, when the boundary is parted into two free faces, with the guest in its lowest form on or just under either face", "methods_and_checks": ["r²SCAN relaxations, from a learned potential's search, with the other methods as single points on those structures, scaled to their own lattices. They're at 0 K, with one guest in a small periodic cell. In our tests on 14 cases in metals, twice the area moved the lowest segregation energy by 0.04 eV on average (6% of the mean size, and at most 0.20 eV), and the change in the work of separation by 0.05 eV on average (5% of the mean size, and at most 0.39 eV). Harder searches on other potentials found a form over 0.05 eV lower, in the bulk or at the boundary, in none of 40 random cases, and on the faces in 1 of 40. This sort passed its lab check, of the sign of a guest's effect on cohesion in metals. Most of those measurements are loose, and the size of the change is unchecked."], "members": [{"member": "Al", "r²SCAN": 0.03, "PBEsol": 0.02, "RPBE": -0.01}, {"member": "Rh", "r²SCAN": -0.42, "PBEsol": -0.5, "RPBE": -0.43}, {"member": "Ir", "r²SCAN": -0.68, "PBEsol": -0.75, "RPBE": -0.72}], "agreement": {"margin": 0.05, "all methods": {"on_each_member's_sign": {"agree": 2, "disagree": 0, "too_close_to_tell": 1}, "on_each_pair's_order": {"agree": 3, "disagree": 0}}, "PBEsol against r²SCAN": {"on_each_member's_sign": {"agree": 2, "disagree": 0, "too_close_to_tell": 1}, "on_each_pair's_order": {"agree": 3, "disagree": 0}, "mean_difference": -0.0533, "mean_absolute_difference_as_percent_of_the_mean_size": 14.2, "mean_absolute_difference_in_changes_between_members_as_percent_of_their_mean_size": 9.9}, "RPBE against r²SCAN": {"on_each_member's_sign": {"agree": 2, "disagree": 0, "too_close_to_tell": 1}, "on_each_pair's_order": {"agree": 3, "disagree": 0}, "mean_difference": -0.03, "mean_absolute_difference_as_percent_of_the_mean_size": 8.0, "mean_absolute_difference_in_changes_between_members_as_percent_of_their_mean_size": 4.2}}}]}